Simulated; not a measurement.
{"material": "Fm-3m MgO(100) on Cmcm BaZnOS(010)", "family": "junctions of semiconductors and insulators", "design": {"substrate": "BaZnOS", "film": "MgO", "fit": 1}, "method": "One abrupt interface between two stoichiometric slabs in vacuum, at 0 K, with the film strained to the substrate. Indices are on the axes of each space group's standard setting. Each crystal was relaxed beforehand in r²SCAN+rVV10 in VASP. The learned potential PET-MAD ranked its faces and endings, and with D3 chose the arrangement, and but for magnetic metals and some other magnets set the film's thinning and inner displacements and each slab's far face, which DFT holds as they are. r²SCAN+rVV10 in our DFT code (PAW, 480 eV, dipole correction) relaxed up to 6 Å on each side of the interface, and the same atoms of each slab alone, for up to three pairs of endings. The values are those of the pair with the highest work of separation less the cost of its two cuts, which is the potential's less what the bare slabs gain in DFT. Band edges are those of the unstrained bulk crystals in HSE06, plus any spin–orbit shift from r²SCAN in VASP, lined up by the atoms' potentials in each slab's middle, and followed to the interface along any field there.", "check_against_measurements": {"summary": "The valence offsets were compared with published measurements on 103 pairs, whatever face was measured, and the conduction offsets on 40, many of them derived from measured gaps. They were 0.91 and 0.93 eV off (root mean square). Half of the valence offsets were within 0.38 eV, but 19 missed by over 1 eV, and the worst by 3.9 eV. Sorted afterwards, those with a face that is said to be made neutral by a partly filled plane, or with a warning of a field, did no better than predicting no change, and those with a gap of over 6 eV were about 1.2 eV off. The work and the dipole are unchecked. About a fifth of the library was added after this comparison: most of its magnets, ordered alloys and semimetals, every crystal of over 24 atoms, and those with Pr, Nd or a noble gas.", "properties": {"valence offset": {"bar": "missed, with a mean error in a change of 0.92 eV, against a bar of 0.35 and 1.76 for predicting no change", "least_change_taken_as_resolved": "0.95 eV"}, "conduction offset": {"bar": "missed, with a mean error in a change of 0.70 eV, against a bar of 0.35 and 1.42 for predicting no change", "least_change_taken_as_resolved": "0.95 eV"}}}, "known_limit": "Our DFT code often warns that a k-mesh, which is shifted off Γ, lacks the crystal's symmetry. For 107 bulk crystals with that warning, the HSE06 gaps were within 0.1 eV of VASP's. Its effect on the slabs is untested.", "warnings": ["Nothing tests how far the two crystals would react in time, or whether this interface could be grown. Other faces, endings or oxygen contents can give very different values."], "substrate": {"formula": "BaZnOS", "space_group": "Cmcm", "lattice_lengths_A": [3.932, 12.838, 6.094], "face": "(010)", "cells_in_the_ending": 1, "outer_planes_before_relaxing": "S, BaZn at 1.2 Å, O₂ at 2.5 Å", "on_the_relaxed_bare_face": "each element's outermost atom lies at a depth of 0.0 Å for S, 1.2 Å for Zn, 1.2 Å for Ba and 2.5 Å for O", "hse06_gap_eV": 3.38, "r2scan_rvv10_gap_without_spin_orbit_coupling_eV": 2.62, "spin_orbit_coupling_included": true, "bare_ionisation_energy_eV": 6.26, "bare_electron_affinity_eV": 2.89}, "film": {"formula": "MgO", "space_group": "Fm-3m", "lattice_lengths_A": [4.185, 4.185, 4.185], "face": "(100)", "cells_in_the_ending": 1, "outer_planes_before_relaxing": "MgO, MgO at 2.1 Å", "on_the_relaxed_bare_face": "each element's outermost atom lies at a depth of 0.0 Å for O and 0.0 Å for Mg", "note": "The lattice lengths are the unstrained crystal's, and the bare levels the strained film's.", "hse06_gap_eV": 6.69, "r2scan_rvv10_gap_without_spin_orbit_coupling_eV": 5.78, "spin_orbit_coupling_included": false, "bare_ionisation_energy_eV": 6.35, "bare_electron_affinity_eV": -0.35}, "fit": "8 cells of MgO(100) on 3 of BaZnOS(010), with [011] along [001], in 71.9 Å² and 216 atoms; the film is strained by +3.0% and −0.3% in the plane and −0.5% along its normal", "values": {"valence_offset_eV": -0.29, "conduction_offset_eV": 3.02, "work_of_separation_J_per_m2": 0.36, "shortest_distance_across_A": 2.81, "interface_dipole_eV": -0.21, "alignment": "straddling (type I), with the lower conduction edge in BaZnOS and the higher valence edge in BaZnOS"}, "standard_errors": {}, "definitions": {"valence_offset_eV": "The film's valence edge less the substrate's.", "conduction_offset_eV": "The film's conduction edge less the substrate's.", "work_of_separation_J_per_m2": "The energy to part the interface into two relaxed slabs, with the film still strained.", "shortest_distance_across_A": "The shortest distance between an atom of the substrate and one of the film.", "interface_dipole_eV": "How far joining raises the film's levels against the substrate's, from where a common vacuum level puts them."}, "search": ["the learned potential PET-MAD, with D3's dispersion, relaxed 32 placings, and has a work of separation of 0.52 J/m² for this one", "BaZnOS ends, before relaxing and in one cell of its face, in S, BaZn at 1.2 Å, O₂ at 2.5 Å", "MgO ends, before relaxing and in one cell of its face, in MgO, MgO at 2.1 Å"], "other_endings": [], "bonding": "shortest distance across 2.81 Å (Mg–S, the film's atom first); contacts within 1.17 times their covalent radii and 0.7 Å of both atoms' shortest: Mg–S 1.4 per nm² at 2.81 Å, Mg–Ba 4.2 per nm² at 3.96–4.10 Å", "structure": {"cell_A": [[0.0, 6.094, 0.0], [-11.796, 0.0, 0.0], [0.0, 0.0, 50.4]], "symbols": "S Ba Zn O O Zn Ba S S Ba Zn O O Zn Ba S S Ba Zn O O Zn Ba S S Ba Zn O O Zn Ba S S Ba Zn O O Zn Ba S S Ba Zn O O Zn Ba S S Ba Zn O O Zn Ba S S Ba Zn O O Zn Ba S S Ba Zn O O Zn Ba S Mg O Mg O Mg O Mg O Mg O Mg O Mg O Mg O Mg O Mg O Mg O Mg O Mg O Mg O Mg O Mg O Mg O Mg O Mg O Mg O Mg O Mg O Mg O Mg O Mg O Mg O Mg O Mg O Mg O Mg O Mg O Mg O Mg O Mg O Mg O Mg O Mg O Mg O Mg O Mg O Mg O Mg O Mg O Mg O Mg O Mg O Mg O Mg O Mg O Mg O Mg O Mg O Mg O Mg O Mg O Mg O Mg O Mg O Mg O Mg O Mg O Mg O Mg O Mg O Mg O Mg O Mg O Mg O Mg O Mg O Mg O Mg O", "substrate_atoms": 72, "positions_from_the_learned_potential_A": [[-5.9, 1.52, 6.66], [-5.9, 4.57, 7.83], [-7.87, 1.52, 7.83], [-7.87, 3.07, 9.12], [-7.87, 6.06, 9.11], [-3.93, 4.57, 10.41], [-5.89, 1.53, 10.47], [-5.9, 4.57, 11.61], [-7.86, 1.52, 13.06], [-7.86, 4.57, 14.17], [-5.9, 1.52, 14.28], [-5.9, 3.05, 15.54], [-5.9, 0.0, 15.54], [-5.9, 4.57, 16.81], [-3.93, 1.52, 16.91], [-7.86, 4.57, 18.03], [-5.9, 1.52, 19.49], [-5.9, 4.57, 20.58], [-7.88, 1.51, 20.66], [-7.89, 3.0, 21.97], [-7.89, 0.02, 21.96], [-3.94, 4.57, 23.23], [-5.91, 1.54, 23.28], [-5.95, 4.56, 24.36], [-1.97, 1.52, 6.66], [-1.96, 4.57, 7.83], [-3.93, 1.52, 7.83], [-3.94, 3.07, 9.12], [-3.93, 6.06, 9.11], [-0.0, 4.57, 10.41], [-1.96, 1.53, 10.47], [-1.97, 4.57, 11.61], [-3.93, 1.52, 13.06], [-3.93, 4.57, 14.17], [-1.97, 1.52, 14.28], [-1.97, 3.05, 15.54], [-1.97, 0.0, 15.54], [-1.97, 4.57, 16.81], [-0.0, 1.52, 16.91], [-3.93, 4.57, 18.03], [-1.97, 1.52, 19.48], [-1.97, 4.57, 20.58], [-3.93, 1.52, 20.69], [-3.94, 3.02, 21.99], [-3.94, 0.05, 22.02], [-11.78, 4.56, 23.19], [-1.96, 1.54, 23.28], [-1.93, 4.56, 24.37], [-9.83, 1.52, 6.66], [-9.83, 4.57, 7.83], [-0.0, 1.52, 7.83], [-0.0, 3.07, 9.12], [-0.0, 6.06, 9.11], [-7.86, 4.57, 10.41], [-9.83, 1.53, 10.47], [-9.83, 4.57, 11.61], [-11.8, 1.52, 13.06], [-11.8, 4.57, 14.17], [-9.83, 1.52, 14.28], [-9.83, 3.05, 15.54], [-9.83, 0.0, 15.54], [-9.83, 4.57, 16.81], [-7.86, 1.52, 16.91], [-11.8, 4.57, 18.03], [-9.83, 1.52, 19.45], [-9.83, 4.58, 20.55], [-11.79, 1.51, 20.66], [-11.79, 2.98, 21.98], [-11.78, 0.01, 21.95], [-7.9, 4.56, 23.19], [-9.83, 1.54, 23.28], [-9.84, 4.57, 24.39], [-1.02, 3.6, 43.72], [-11.34, 5.12, 43.74], [-11.34, 5.12, 41.64], [-1.02, 3.6, 41.63], [-9.87, 0.55, 39.56], [-11.34, 5.12, 39.55], [-11.34, 5.12, 37.48], [-9.87, 3.6, 37.48], [-1.02, 3.6, 35.4], [-11.34, 5.12, 35.4], [-11.34, 5.12, 33.32], [-1.02, 0.55, 33.32], [-1.01, 3.59, 31.23], [-11.34, 5.12, 31.24], [-11.34, 5.11, 29.14], [-1.02, 3.58, 29.16], [-1.05, 3.63, 26.99], [-11.37, 5.14, 27.11], [-9.87, 3.6, 43.72], [-8.39, 5.12, 43.74], [-8.39, 5.12, 41.64], [-9.87, 3.6, 41.63], [-6.92, 0.55, 39.56], [-8.39, 5.12, 39.55], [-8.39, 5.12, 37.48], [-6.92, 3.6, 37.48], [-9.87, 3.6, 35.4], [-8.39, 5.12, 35.4], [-8.39, 5.12, 33.32], [-9.87, 0.55, 33.32], [-9.87, 3.59, 31.22], [-8.4, 5.12, 31.24], [-8.39, 5.11, 29.15], [-9.87, 3.59, 29.14], [-9.87, 3.63, 26.95], [-8.36, 5.14, 27.11], [-6.92, 3.6, 43.72], [-5.45, 5.12, 43.74], [-5.45, 5.12, 41.64], [-6.92, 3.6, 41.63], [-3.97, 0.55, 39.56], [-5.45, 5.12, 39.55], [-5.44, 5.12, 37.48], [-3.97, 3.6, 37.48], [-6.92, 3.6, 35.4], [-5.44, 5.12, 35.4], [-5.44, 5.12, 33.32], [-6.92, 0.55, 33.32], [-6.92, 3.59, 31.23], [-5.45, 5.12, 31.26], [-5.45, 5.12, 29.19], [-6.92, 3.58, 29.16], [-6.89, 3.63, 27.0], [-5.42, 5.14, 27.19], [-3.97, 3.6, 43.72], [-2.5, 5.12, 43.74], [-2.5, 5.12, 41.64], [-3.97, 3.6, 41.63], [-1.02, 0.55, 39.56], [-2.5, 5.12, 39.55], [-2.49, 5.12, 37.48], [-1.02, 3.6, 37.48], [-3.97, 3.6, 35.4], [-2.49, 5.12, 35.4], [-2.49, 5.12, 33.32], [-3.97, 0.55, 33.32], [-3.97, 3.59, 31.24], [-2.49, 5.12, 31.26], [-2.49, 5.12, 29.18], [-3.97, 3.58, 29.19], [-3.97, 3.62, 27.1], [-2.53, 5.14, 27.18], [-1.02, 0.55, 43.72], [-11.34, 2.07, 43.74], [-11.34, 2.08, 41.64], [-1.02, 0.55, 41.63], [-9.87, 3.6, 39.56], [-11.34, 2.07, 39.55], [-11.34, 2.08, 37.48], [-9.87, 0.55, 37.48], [-1.02, 0.55, 35.4], [-11.34, 2.08, 35.4], [-11.34, 2.08, 33.32], [-1.02, 3.6, 33.32], [-1.01, 0.56, 31.23], [-11.34, 2.08, 31.25], [-11.34, 2.09, 29.12], [-1.02, 0.57, 29.18], [-1.03, 0.52, 27.11], [-11.35, 2.06, 26.96], [-9.87, 0.55, 43.72], [-8.39, 2.07, 43.74], [-8.39, 2.08, 41.64], [-9.87, 0.55, 41.63], [-6.92, 3.6, 39.56], [-8.39, 2.07, 39.55], [-8.39, 2.08, 37.48], [-6.92, 0.55, 37.48], [-9.87, 0.55, 35.4], [-8.39, 2.08, 35.4], [-8.39, 2.08, 33.32], [-9.87, 3.6, 33.32], [-9.87, 0.56, 31.22], [-8.4, 2.08, 31.25], [-8.4, 2.09, 29.12], [-9.87, 0.57, 29.15], [-9.87, 0.52, 27.08], [-8.38, 2.06, 26.96], [-6.92, 0.55, 43.72], [-5.45, 2.07, 43.74], [-5.45, 2.08, 41.64], [-6.92, 0.55, 41.63], [-3.97, 3.6, 39.56], [-5.45, 2.07, 39.55], [-5.44, 2.08, 37.48], [-3.97, 0.55, 37.48], [-6.92, 0.55, 35.4], [-5.44, 2.08, 35.4], [-5.44, 2.08, 33.32], [-6.92, 3.6, 33.32], [-6.93, 0.56, 31.23], [-5.45, 2.08, 31.26], [-5.45, 2.08, 29.16], [-6.92, 0.57, 29.18], [-6.91, 0.53, 27.11], [-5.44, 2.05, 27.02], [-3.97, 0.55, 43.72], [-2.5, 2.07, 43.74], [-2.5, 2.08, 41.64], [-3.97, 0.55, 41.63], [-1.02, 3.6, 39.56], [-2.5, 2.07, 39.55], [-2.49, 2.08, 37.48], [-1.02, 0.55, 37.48], [-3.97, 0.55, 35.4], [-2.49, 2.08, 35.4], [-2.49, 2.08, 33.32], [-3.97, 3.6, 33.32], [-3.97, 0.56, 31.24], [-2.49, 2.08, 31.26], [-2.49, 2.08, 29.15], [-3.97, 0.58, 29.21], [-3.97, 0.53, 27.15], [-2.5, 2.05, 27.01]], "relaxed_positions_A": [[-5.9, 1.52, 6.66], [-5.9, 4.57, 7.83], [-7.87, 1.52, 7.83], [-7.87, 3.07, 9.12], [-7.87, 6.06, 9.11], [-3.93, 4.57, 10.41], [-5.89, 1.53, 10.47], [-5.9, 4.57, 11.61], [-7.86, 1.52, 13.06], [-7.86, 4.57, 14.17], [-5.9, 1.52, 14.28], [-5.9, 3.05, 15.54], [-5.9, 0.0, 15.54], [-5.9, 4.57, 16.81], [-3.93, 1.52, 16.91], [-7.86, 4.57, 18.03], [-5.89, 1.54, 19.47], [-5.9, 4.59, 20.61], [-7.88, 1.54, 20.66], [-7.89, 3.03, 21.95], [-7.89, 0.06, 21.95], [-3.93, 4.59, 23.23], [-5.91, 1.57, 23.31], [-5.94, 4.59, 24.33], [-1.97, 1.52, 6.66], [-1.96, 4.57, 7.83], [-3.93, 1.52, 7.83], [-3.94, 3.07, 9.12], [-3.93, 6.06, 9.11], [-0.0, 4.57, 10.41], [-1.96, 1.53, 10.47], [-1.97, 4.57, 11.61], [-3.93, 1.52, 13.06], [-3.93, 4.57, 14.17], [-1.97, 1.52, 14.28], [-1.97, 3.05, 15.54], [-1.97, 0.0, 15.54], [-1.97, 4.57, 16.81], [0.0, 1.52, 16.91], [-3.93, 4.57, 18.03], [-1.97, 1.54, 19.47], [-1.96, 4.59, 20.61], [-3.93, 1.54, 20.68], [-3.93, 3.02, 21.98], [-3.93, 0.06, 21.99], [-11.76, 4.59, 23.18], [-1.95, 1.57, 23.31], [-1.92, 4.59, 24.34], [-9.83, 1.52, 6.66], [-9.83, 4.57, 7.83], [-0.0, 1.52, 7.83], [-0.0, 3.07, 9.12], [-0.0, 6.06, 9.11], [-7.86, 4.57, 10.41], [-9.83, 1.53, 10.47], [-9.83, 4.57, 11.61], [-11.8, 1.52, 13.06], [-11.8, 4.57, 14.17], [-9.83, 1.52, 14.28], [-9.83, 3.05, 15.54], [-9.83, 0.0, 15.54], [-9.83, 4.57, 16.81], [-7.86, 1.52, 16.91], [-11.8, 4.57, 18.03], [-9.83, 1.54, 19.43], [-9.83, 4.59, 20.57], [-11.79, 1.54, 20.65], [-11.77, 3.03, 21.95], [-11.77, 0.06, 21.95], [-7.9, 4.6, 23.19], [-9.83, 1.58, 23.3], [-9.83, 4.61, 24.38], [-1.02, 3.57, 43.75], [-11.35, 5.1, 43.77], [-11.35, 5.1, 41.68], [-1.02, 3.57, 41.66], [-9.87, 0.53, 39.6], [-11.34, 5.1, 39.58], [-11.34, 5.1, 37.51], [-9.87, 3.57, 37.51], [-1.02, 3.57, 35.43], [-11.34, 5.1, 35.43], [-11.34, 5.1, 33.35], [-1.02, 0.53, 33.35], [-1.02, 3.57, 31.26], [-11.34, 5.1, 31.25], [-11.34, 5.08, 29.17], [-1.02, 3.55, 29.17], [-1.04, 3.61, 27.04], [-11.37, 5.11, 27.12], [-9.87, 3.57, 43.75], [-8.4, 5.1, 43.77], [-8.4, 5.1, 41.68], [-9.87, 3.57, 41.66], [-6.92, 0.53, 39.6], [-8.4, 5.1, 39.58], [-8.39, 5.1, 37.51], [-6.92, 3.57, 37.51], [-9.87, 3.57, 35.43], [-8.39, 5.1, 35.43], [-8.39, 5.1, 33.35], [-9.87, 0.53, 33.35], [-9.87, 3.57, 31.26], [-8.4, 5.1, 31.26], [-8.39, 5.09, 29.17], [-9.87, 3.56, 29.15], [-9.87, 3.61, 27.0], [-8.36, 5.11, 27.12], [-6.92, 3.57, 43.75], [-5.45, 5.1, 43.77], [-5.45, 5.1, 41.68], [-6.92, 3.57, 41.66], [-3.97, 0.53, 39.6], [-5.45, 5.1, 39.58], [-5.44, 5.1, 37.51], [-3.97, 3.57, 37.51], [-6.92, 3.57, 35.43], [-5.44, 5.1, 35.43], [-5.44, 5.1, 33.35], [-6.92, 0.53, 33.35], [-6.92, 3.57, 31.26], [-5.45, 5.1, 31.27], [-5.45, 5.09, 29.21], [-6.92, 3.55, 29.17], [-6.9, 3.61, 27.05], [-5.42, 5.11, 27.19], [-3.97, 3.57, 43.75], [-2.5, 5.1, 43.77], [-2.5, 5.1, 41.68], [-3.97, 3.57, 41.66], [-1.02, 0.53, 39.6], [-2.5, 5.1, 39.58], [-2.5, 5.1, 37.51], [-1.02, 3.57, 37.51], [-3.97, 3.57, 35.43], [-2.5, 5.1, 35.43], [-2.5, 5.1, 33.35], [-3.97, 0.53, 33.35], [-3.97, 3.57, 31.27], [-2.49, 5.1, 31.27], [-2.5, 5.09, 29.2], [-3.97, 3.55, 29.2], [-3.97, 3.6, 27.12], [-2.53, 5.11, 27.19], [-1.02, 0.53, 43.75], [-11.35, 2.05, 43.77], [-11.35, 2.05, 41.68], [-1.02, 0.53, 41.66], [-9.87, 3.57, 39.6], [-11.34, 2.05, 39.58], [-11.34, 2.05, 37.51], [-9.87, 0.53, 37.51], [-1.02, 0.53, 35.43], [-11.34, 2.05, 35.43], [-11.34, 2.05, 33.35], [-1.02, 3.57, 33.35], [-1.02, 0.53, 31.26], [-11.34, 2.05, 31.26], [-11.34, 2.06, 29.15], [-1.02, 0.55, 29.19], [-1.03, 0.5, 27.14], [-11.35, 2.03, 26.96], [-9.87, 0.53, 43.75], [-8.4, 2.05, 43.77], [-8.4, 2.05, 41.68], [-9.87, 0.53, 41.66], [-6.92, 3.57, 39.6], [-8.4, 2.05, 39.58], [-8.39, 2.05, 37.51], [-6.92, 0.53, 37.51], [-9.87, 0.53, 35.43], [-8.39, 2.05, 35.43], [-8.39, 2.05, 33.35], [-9.87, 3.57, 33.35], [-9.87, 0.53, 31.25], [-8.4, 2.05, 31.26], [-8.4, 2.06, 29.15], [-9.87, 0.54, 29.17], [-9.87, 0.49, 27.11], [-8.39, 2.03, 26.96], [-6.92, 0.53, 43.75], [-5.45, 2.05, 43.77], [-5.45, 2.05, 41.68], [-6.92, 0.53, 41.66], [-3.97, 3.57, 39.6], [-5.45, 2.05, 39.58], [-5.44, 2.05, 37.51], [-3.97, 0.53, 37.51], [-6.92, 0.53, 35.43], [-5.44, 2.05, 35.43], [-5.44, 2.05, 33.35], [-6.92, 3.57, 33.35], [-6.93, 0.53, 31.26], [-5.45, 2.05, 31.28], [-5.45, 2.05, 29.18], [-6.92, 0.55, 29.19], [-6.91, 0.5, 27.14], [-5.44, 2.03, 27.0], [-3.97, 0.53, 43.75], [-2.5, 2.05, 43.77], [-2.5, 2.05, 41.68], [-3.97, 0.53, 41.66], [-1.02, 3.57, 39.6], [-2.5, 2.05, 39.58], [-2.5, 2.05, 37.51], [-1.02, 0.53, 37.51], [-3.97, 0.53, 35.43], [-2.5, 2.05, 35.43], [-2.5, 2.05, 33.35], [-3.97, 3.57, 33.35], [-3.97, 0.54, 31.27], [-2.49, 2.05, 31.27], [-2.49, 2.06, 29.18], [-3.97, 0.55, 29.22], [-3.97, 0.5, 27.17], [-2.5, 2.03, 26.99]], "largest_force_eV_per_A": 0.043}, "run_times": ["structure search with the learned potential PET-MAD and D3 (216 atoms): 193 s on 16 vCPUs (AMD EPYC).", "r²SCAN+rVV10 potentials and edges of a bulk crystal in our DFT code, 2 runs (2 to 8 atoms): 6 to 7 s each on 16 vCPUs (Intel Xeon).", "HSE06 band edges of a bulk crystal in our DFT code, 2 runs (2 to 8 atoms): 4 to 10 s each on 16 vCPUs (AMD EPYC).", "r²SCAN+rVV10 relaxation of a slab in our DFT code, 3 runs (72 to 216 atoms): 92 to 1,006 s each on 16 vCPUs (AMD EPYC).", "r²SCAN+rVV10 single point of a slab in our DFT code, 3 runs (72 to 216 atoms): 31 to 220 s each on 16 vCPUs (AMD EPYC)."]}